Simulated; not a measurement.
{"formula": "NaPdGaO4", "space_group": "Imma", "property": "effective masses", "method": {"name": "r²SCAN without spin–orbit coupling or phonons, as the bare bands' conductivity masses, averaged over each edge's carriers at 300 K", "program": "The DFT code and BoltzTraP2 26.3.1"}, "notes": ["A carrier's mass is the harmonic mean over directions.", "The distance to the next band is the least at one k-point, among the states within 0.1 eV of the edge.", "Coordinates of k are in the reciprocal axes of the conventional cell.", "The remaining notes are on the crystal's structure and ground state.", "In our tests on compounds of Rh, Ir, Pd, Pt or Au with oxygen or a halogen, the gap in r²SCAN was typically 30 to 50% narrower than HSE06's, which may itself be too wide."], "caution": "Some of these results are doubtful; see the notes after them.", "values": {"electron_mass_mₑ": 0.8, "electron_masses_by_direction_mₑ": {"along c": 0.66, "along a": 0.87, "along b": 0.92}, "electron_density_of_states_mass_mₑ": 0.81, "effective_density_of_conduction_states_at_300_K_per_cm3": 1.8e+19, "conduction_bottom_at": "zone-boundary point k = (0, 0, 1)", "distance_to_the_next_conduction_band_eV": 0.39, "hole_mass_mₑ": 3.1, "hole_masses_by_direction_mₑ": {"along b": 1.9, "along c": 4.2, "along a": 5.0}, "hole_density_of_states_mass_mₑ": 3.2, "effective_density_of_valence_states_at_300_K_per_cm3": 1.5e+20, "valence_top_at": "Γ", "distance_to_the_next_valence_band_eV": 0.09}, "structure": {"cell": {"a": 5.98, "b": 6.214, "c": 8.719}, "sites": [["Na", "4e", 0, 0.25, 0.6378], ["Pd", "4a", 0, 0, 0], ["Ga", "4c", 0.25, 0.25, 0.25], ["O", "8h", 0, 0.0402, 0.2305], ["O", "8i", 0.2152, 0.25, 0.0177]], "relaxed_in": "r²SCAN", "starting_structure": "a guess, made by putting other elements into another crystal's structure, and relaxing or resizing it with learned potentials"}, "ground_state": {"method": "r²SCAN", "program": "dft", "energy_above_hull_meV_per_atom": 5, "magnetic_order": "none"}, "notes_on_the_results": {"notes": ["The gap of these bands, 1.39 eV, is well under HSE06's with spin–orbit coupling, 2.67, so their edges may be other states than the real ones, or have other shapes."], "on_the_method": {"known_error": "We have no test on bands as narrow as its holes', whose masses depend strongly on the functional, and whose real carriers often hop as small polarons."}}, "run_times": {"this_property": ["r²SCAN single point with band energies, 2 runs (14 atoms, 4×4×4 k-mesh): 10 s (bands at 64 k-points) and 14 s (bands at 79 k-points) on 4 vCPUs.", "r²SCAN single point with band energies, 4 runs (14 atoms, 4×4×4 k-mesh): from 7 s (bands at 283 k-points) to 23 s (bands at 254 k-points) on 16 vCPUs, summing to 50 s.", "BoltzTraP2, band interpolation and Boltzmann transport (14 atoms, 4 bands, 640 irreducible k-points): 23 s on 4 vCPUs (AMD EPYC).", "Together these used 16 vCPU-minutes."]}}